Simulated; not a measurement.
{"series": "Adsorption of H2O on bixbyite Y₂O₃(111), beyond DFT", "what_changes": "how the surface is ended", "about": "These values are gathered from the members' own records, and the series may have further members that aren't given here. A pair of members is compared in the methods that have both. The methods disagree on it if two put it in opposite orders, each by more than any stated margin, and it's otherwise too close to tell if one is within that margin. Signs are counted likewise. A percentage is null where the mean size is within the margin. Agreement between methods doesn't show that they're right.", "quantities": [{"quantity": "adsorption energy, in eV", "methods_and_checks": ["Plane-wave PAW DFT, with one adsorbate in a periodic slab's cell. A learned potential proposed the poses, r²SCAN+rVV10 relaxed the best, and the other functionals took its lowest structure, which they relaxed again on metals and left as it was elsewhere, so another form may be lower in them. Each value is for the lowest structure found in which the adsorbate stays whole, counted from the clean slab and the free adsorbate, and is negative for binding. A member that reacted in every start, or in effect in its lowest structure, is missing. Reactions weren't searched for and no barrier was calculated, so a member with no remark on a lower product may be only metastable too. Members can also differ in their cell, as each one's coverage shows, and unlike surfaces in their slab's thickness and in how fully they're ended. The methods beyond DFT are single points on r²SCAN+rVV10's structures. The RPA takes the whole slab and PBEsol's orbitals, and rSE adds renormalised single excitations. A CCSD(T)-corrected value is RPA+rSE's on the slab, or failing that r²SCAN+rVV10's, plus CCSD(T)'s difference from it on a capped cluster."], "members": [{"member": "bare bixbyite Y₂O₃(111)", "note": "0.5 per nm²; O bonded to the surface's Y at 2.46 Å, hydrogen-bonded; the search also met a lower product of a reaction, at -2.46 eV in r²SCAN+rVV10; in RPA+rSE its class is unchecked against measurements", "RPA+rSE": -0.95, "RPA": -0.87, "r²SCAN+rVV10": -1.03, "rev-vdW-DF2": -0.93, "RPBE-D3": -0.81, "HSE06-D3": -0.99, "ωB97M-V": -0.99}, {"member": "fluorinated bixbyite Y₂O₃(111), with 3.1 bridging F per nm²", "note": "0.5 per nm²; O bonded to the surface's Y at 2.42 Å, hydrogen-bonded; in r²SCAN+rVV10 its class is unchecked against measurements; in RPA+rSE its class is unchecked against measurements", "RPA+rSE": -1.04, "RPA": -1.0, "r²SCAN+rVV10": -1.1, "rev-vdW-DF2": -1.01, "RPBE-D3": -0.94, "HSE06-D3": -1.12, "ωB97M-V": -1.07}, {"member": "hydroxylated bixbyite Y₂O₃(111), with 3.1 bridging OH per nm²", "note": "0.5 per nm²; O bonded to the surface's Y at 2.41 Å, hydrogen-bonded, with 1 Y–O bond of the slab opened; the search also met a lower product of a reaction, at -1.14 eV in r²SCAN+rVV10; in r²SCAN+rVV10 its class is unchecked against measurements; in RPA+rSE its class is unchecked against measurements", "RPA+rSE": -0.99, "RPA": -0.92, "r²SCAN+rVV10": -1.07, "rev-vdW-DF2": -0.98, "RPBE-D3": -0.91, "HSE06-D3": -1.08, "ωB97M-V": -1.0}], "agreement": {"margin": 0.05, "all methods": {"on_each_member's_sign": {"agree": 3, "disagree": 0}, "on_each_pair's_order": {"agree": 1, "disagree": 0, "too_close_to_tell": 2}}, "RPA against RPA+rSE": {"on_each_member's_sign": {"agree": 3, "disagree": 0}, "on_each_pair's_order": {"agree": 1, "disagree": 0, "too_close_to_tell": 2}, "mean_difference": 0.0633, "mean_absolute_difference_as_percent_of_the_mean_size": 6.4, "mean_absolute_difference_in_changes_between_members_as_percent_of_their_mean_size": 44.4}, "r²SCAN+rVV10 against RPA+rSE": {"on_each_member's_sign": {"agree": 3, "disagree": 0}, "on_each_pair's_order": {"agree": 1, "disagree": 0, "too_close_to_tell": 2}, "mean_difference": -0.0733, "mean_absolute_difference_as_percent_of_the_mean_size": 7.4, "mean_absolute_difference_in_changes_between_members_as_percent_of_their_mean_size": 22.2}, "rev-vdW-DF2 against RPA+rSE": {"on_each_member's_sign": {"agree": 3, "disagree": 0}, "on_each_pair's_order": {"agree": 1, "disagree": 0, "too_close_to_tell": 2}, "mean_difference": 0.02, "mean_absolute_difference_as_percent_of_the_mean_size": 2.0, "mean_absolute_difference_in_changes_between_members_as_percent_of_their_mean_size": 22.2}, "RPBE-D3 against RPA+rSE": {"on_each_member's_sign": {"agree": 3, "disagree": 0}, "on_each_pair's_order": {"agree": 1, "disagree": 0, "too_close_to_tell": 2}, "mean_difference": 0.107, "mean_absolute_difference_as_percent_of_the_mean_size": 10.7, "mean_absolute_difference_in_changes_between_members_as_percent_of_their_mean_size": 66.7}, "HSE06-D3 against RPA+rSE": {"on_each_member's_sign": {"agree": 3, "disagree": 0}, "on_each_pair's_order": {"agree": 1, "disagree": 0, "too_close_to_tell": 2}, "mean_difference": -0.07, "mean_absolute_difference_as_percent_of_the_mean_size": 7.0, "mean_absolute_difference_in_changes_between_members_as_percent_of_their_mean_size": 55.6}, "ωB97M-V against RPA+rSE": {"on_each_member's_sign": {"agree": 3, "disagree": 0}, "on_each_pair's_order": {"agree": 1, "disagree": 0, "too_close_to_tell": 2}, "mean_difference": -0.0267, "mean_absolute_difference_as_percent_of_the_mean_size": 2.7, "mean_absolute_difference_in_changes_between_members_as_percent_of_their_mean_size": 33.3}}}]}